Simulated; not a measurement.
{"formula": "RbLiSi2O5", "space_group": "P2_1", "property": "Bader charges", "method": {"name": "r²SCAN, with Bader's analysis of the density", "program": "our DFT code", "known_error": "In our tests on over 100 crystals, our DFT code's and VASP's mean charges of an element differed by 0.01 e in the median, and by about 0.3 e at most, in perchlorates, where our DFT code's match a calculation with all the electrons."}, "notes": ["Sites are numbered by element in the order of the structure's list, and are given only where an element's atoms differ by 0.05 e or more.", "A Bader charge is not an oxidation state: in a salt it's usually smaller, and in an alloy it also counts how the atoms share the space.", "Our own script averages the atoms' charges, and gives any maximum of the density on a bond between two like atoms of a non-metal or metalloid to those atoms.", "The remaining notes are on the crystal's structure and ground state.", "The gap in r²SCAN is typically 20 to 30% too narrow, by our tests."], "values": {"mean_charges_e": {"Rb": 0.88, "Li": 0.9, "Si": 3.32, "O": -1.69}, "charges_of_unlike_sites_e": {"O1": -1.67, "O2": -1.65, "O3": -1.7, "O4": -1.71, "O5": -1.7}, "mean_basin_volumes_Å3": {"Rb": 25.7, "Li": 3.0, "Si": 2.8, "O": 17.5}}, "structure": {"cell": {"a": 6.086, "b": 4.861, "c": 8.263, "beta": 94.45}, "sites": [["Rb", "2a", 0.0382, 0, 0.1834], ["Li", "2a", 0.1293, 0.9947, 0.5908], ["Si", "2a", 0.3702, 0.4743, 0.4356], ["Si", "2a", 0.4445, 0.0515, 0.8915], ["O", "2a", 0.1492, 0.3481, 0.4895], ["O", "2a", 0.2009, 0.9946, 0.8205], ["O", "2a", 0.3675, 0.4887, 0.2373], ["O", "2a", 0.4086, 0.7948, 0.5002], ["O", "2a", 0.48, 0.3759, 0.944]], "relaxed_in": "r²SCAN", "starting_structure": "a guess, made by putting other elements into another crystal's structure, and relaxing or resizing it with learned potentials"}, "ground_state": {"method": "r²SCAN", "program": "our DFT code", "energy_above_hull_meV_per_atom": 0, "magnetic_order": "none"}, "run_times": {"this_property": ["Our DFT code, r²SCAN single point with Bader charges (18 atoms, 168 k-points): 10 s on 16 vCPUs (AMD EPYC)."]}}